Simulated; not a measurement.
{"series": "Adsorption of OHx on α-cristobalite SiO₂(101) with 2.4 OSiMe₃ and 2.4 OH per nm², beyond DFT", "what_changes": "the number of H", "about": "These values are gathered from the members' own records, and the series may have further members that aren't given here. A pair of members is compared in the methods that have both. The methods disagree on it if two put it in opposite orders, each by more than any stated margin, and it's otherwise too close to tell if one is within that margin. Signs are counted likewise. A percentage is null where the mean size is within the margin. Agreement between methods doesn't show that they're right.", "quantities": [{"quantity": "adsorption energy, in eV", "methods_and_checks": ["Plane-wave PAW DFT, with one adsorbate in a periodic slab's cell. A learned potential proposed the poses, r²SCAN+rVV10 relaxed the best, and the other functionals took its lowest structure, which they relaxed again on metals and left as it was elsewhere, so another form may be lower in them. Each value is for the lowest structure found in which the adsorbate stays whole, counted from the clean slab and the free adsorbate, and is negative for binding. A member that reacted in every start, or in effect in its lowest structure, is missing. Reactions weren't searched for and no barrier was calculated, so a member with no remark on a lower product may be only metastable too. Members can also differ in their cell, as each one's coverage shows, and unlike surfaces in their slab's thickness and in how fully they're ended. The methods beyond DFT are single points on r²SCAN+rVV10's structures. The RPA takes the whole slab and PBEsol's orbitals, and rSE adds renormalised single excitations. A CCSD(T)-corrected value is RPA+rSE's on the slab, or failing that r²SCAN+rVV10's, plus CCSD(T)'s difference from it on a capped cluster."], "members": [{"member": "O", "note": "0.6 per nm²; O bonded to the surface's Si at 1.68 Å, hydrogen-bonded, with 1 Si–O bond of the slab opened, reaching below the outermost atoms; the search also met a lower product of a reaction, at -5.64 eV in r²SCAN+rVV10; in r²SCAN+rVV10 its class is unchecked against measurements; its own record has a doubt; in CCSD(T) its class is unchecked against measurements", "CCSD(T)-corrected": -1.35, "RPA+rSE": -1.43, "RPA": -1.14, "r²SCAN+rVV10": -1.49, "rev-vdW-DF2": -1.94, "RPBE-D3": -1.59, "HSE06-D3": -1.27, "ωB97M-V": -1.38}, {"member": "H2O", "note": "0.6 per nm²; hydrogen-bonded, reaching below the outermost atoms; in r²SCAN+rVV10 its class is unchecked against measurements; in CCSD(T) its class is unchecked against measurements", "CCSD(T)-corrected": -0.71, "RPA+rSE": -0.76, "RPA": -0.6, "r²SCAN+rVV10": -0.82, "rev-vdW-DF2": -0.74, "RPBE-D3": -0.63, "HSE06-D3": -0.74, "ωB97M-V": -0.75}], "agreement": {"margin": 0.05, "all methods": {"on_each_member's_sign": {"agree": 2, "disagree": 0}, "on_each_pair's_order": {"agree": 1, "disagree": 0}}, "RPA+rSE against CCSD(T)-corrected": {"on_each_member's_sign": {"agree": 2, "disagree": 0}, "on_each_pair's_order": {"agree": 1, "disagree": 0}, "mean_difference": -0.065, "mean_absolute_difference_as_percent_of_the_mean_size": 6.3, "mean_absolute_difference_in_changes_between_members_as_percent_of_their_mean_size": 4.7}, "RPA against CCSD(T)-corrected": {"on_each_member's_sign": {"agree": 2, "disagree": 0}, "on_each_pair's_order": {"agree": 1, "disagree": 0}, "mean_difference": 0.16, "mean_absolute_difference_as_percent_of_the_mean_size": 15.5, "mean_absolute_difference_in_changes_between_members_as_percent_of_their_mean_size": 15.6}, "r²SCAN+rVV10 against CCSD(T)-corrected": {"on_each_member's_sign": {"agree": 2, "disagree": 0}, "on_each_pair's_order": {"agree": 1, "disagree": 0}, "mean_difference": -0.125, "mean_absolute_difference_as_percent_of_the_mean_size": 12.1, "mean_absolute_difference_in_changes_between_members_as_percent_of_their_mean_size": 4.7}, "rev-vdW-DF2 against CCSD(T)-corrected": {"on_each_member's_sign": {"agree": 2, "disagree": 0}, "on_each_pair's_order": {"agree": 1, "disagree": 0}, "mean_difference": -0.31, "mean_absolute_difference_as_percent_of_the_mean_size": 30.1, "mean_absolute_difference_in_changes_between_members_as_percent_of_their_mean_size": 87.5}, "RPBE-D3 against CCSD(T)-corrected": {"on_each_member's_sign": {"agree": 2, "disagree": 0}, "on_each_pair's_order": {"agree": 1, "disagree": 0}, "mean_difference": -0.08, "mean_absolute_difference_as_percent_of_the_mean_size": 15.5, "mean_absolute_difference_in_changes_between_members_as_percent_of_their_mean_size": 50.0}, "HSE06-D3 against CCSD(T)-corrected": {"on_each_member's_sign": {"agree": 2, "disagree": 0}, "on_each_pair's_order": {"agree": 1, "disagree": 0}, "mean_difference": 0.025, "mean_absolute_difference_as_percent_of_the_mean_size": 5.3, "mean_absolute_difference_in_changes_between_members_as_percent_of_their_mean_size": 17.2}, "ωB97M-V against CCSD(T)-corrected": {"on_each_member's_sign": {"agree": 2, "disagree": 0}, "on_each_pair's_order": {"agree": 1, "disagree": 0}, "mean_difference": -0.035, "mean_absolute_difference_as_percent_of_the_mean_size": 3.4, "mean_absolute_difference_in_changes_between_members_as_percent_of_their_mean_size": 1.6}}}]}